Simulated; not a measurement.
{"material": "Cmcm InVO₄(010) on R-3m Al₄C₃(0001)", "family": "junctions of semiconductors and insulators", "design": {"substrate": "Al4C3", "film": "InVO4", "fit": 1}, "method": "One abrupt interface between two stoichiometric slabs in vacuum, at 0 K, with the film strained to the substrate. Indices are on the axes of each space group's standard setting. Each crystal was relaxed beforehand in r²SCAN+rVV10 in VASP. The learned potential PET-MAD ranked its faces and endings, and with D3 chose the arrangement, and but for magnetic metals and some other magnets set the film's thinning and inner displacements and each slab's far face, which DFT holds as they are. r²SCAN+rVV10 in our DFT code (PAW, 480 eV, dipole correction) relaxed up to 6 Å on each side of the interface, and the same atoms of each slab alone, for up to three pairs of endings. The values are those of the pair with the highest work of separation less the cost of its two cuts, which is the potential's less what the bare slabs gain in DFT. Band edges are those of the unstrained bulk crystals in HSE06, plus any spin–orbit shift from r²SCAN in VASP, lined up by the atoms' potentials in each slab's middle, and followed to the interface along any field there.", "check_against_measurements": {"summary": "The valence offsets were compared with published measurements on 103 pairs, whatever face was measured, and the conduction offsets on 40, many of them derived from measured gaps. They were 0.91 and 0.93 eV off (root mean square). Half of the valence offsets were within 0.38 eV, but 19 missed by over 1 eV, and the worst by 3.9 eV. Sorted afterwards, those with a face that is said to be made neutral by a partly filled plane, or with a warning of a field, did no better than predicting no change, and those with a gap of over 6 eV were about 1.2 eV off. The work and the dipole are unchecked. About a fifth of the library was added after this comparison: most of its magnets, ordered alloys and semimetals, every crystal of over 24 atoms, and those with Pr, Nd or a noble gas.", "properties": {"valence offset": {"bar": "missed, with a mean error in a change of 0.92 eV, against a bar of 0.35 and 1.76 for predicting no change", "least_change_taken_as_resolved": "0.95 eV"}, "conduction offset": {"bar": "missed, with a mean error in a change of 0.70 eV, against a bar of 0.35 and 1.42 for predicting no change", "least_change_taken_as_resolved": "0.95 eV"}}}, "known_limit": "Our DFT code often warns that a k-mesh, which is shifted off Γ, lacks the crystal's symmetry. For 107 bulk crystals with that warning, the HSE06 gaps were within 0.1 eV of VASP's. Its effect on the slabs is untested.", "warnings": ["Nothing tests how far the two crystals would react in time, or whether this interface could be grown. Other faces, endings or oxygen contents can give very different values."], "caution": "Some of these results are doubtful; see the notes after them.", "substrate": {"formula": "Al4C3", "space_group": "R-3m", "lattice_lengths_A": [3.33, 3.33, 24.898], "face": "(0001)", "cells_in_the_ending": 1, "outer_planes_before_relaxing": "Al, C at 0.3 Å, Al at 2.2 Å", "on_the_relaxed_bare_face": "each element's outermost atom lies at a depth of 0.0 Å for Al and 0.2 Å for C", "hse06_gap_eV": 2.14, "r2scan_rvv10_gap_without_spin_orbit_coupling_eV": 1.67, "spin_orbit_coupling_included": false, "bare_ionisation_energy_eV": 4.65, "bare_electron_affinity_eV": 2.51}, "film": {"formula": "InVO4", "space_group": "Cmcm", "lattice_lengths_A": [5.751, 8.446, 6.621], "face": "(010)", "cells_in_the_ending": 1, "outer_planes_before_relaxing": "O₂, V at 0.9 Å, In₂O₂ at 2.0 Å, O₂ at 2.3 Å", "on_the_relaxed_bare_face": "each element's outermost atom lies at a depth of 0.0 Å for O, 1.0 Å for V and 2.2 Å for In", "note": "The lattice lengths are the unstrained crystal's, and the bare levels the strained film's.", "hse06_gap_eV": 4.65, "r2scan_rvv10_gap_without_spin_orbit_coupling_eV": 3.53, "spin_orbit_coupling_included": true, "bare_ionisation_energy_eV": 10.78, "bare_electron_affinity_eV": 6.13}, "fit": "1 cell of InVO₄(010) on 4 of Al₄C₃(0001), with [100] along [10-10], in 38.4 Å² and 144 atoms; the film is strained by +0.6% and +0.3% in the plane and +0.1% along its normal", "values": {"valence_offset_eV": -3.54, "conduction_offset_eV": -1.03, "work_of_separation_J_per_m2": 1.12, "shortest_distance_across_A": 1.88, "interface_dipole_eV": 2.59, "alignment": "staggered (type II), with the lower conduction edge in InVO₄ and the higher valence edge in Al₄C₃"}, "standard_errors": {}, "definitions": {"valence_offset_eV": "The film's valence edge less the substrate's.", "conduction_offset_eV": "The film's conduction edge less the substrate's.", "work_of_separation_J_per_m2": "The energy to part the interface into two relaxed slabs, with the film still strained.", "shortest_distance_across_A": "The shortest distance between an atom of the substrate and one of the film.", "interface_dipole_eV": "How far joining raises the film's levels against the substrate's, from where a common vacuum level puts them."}, "search": ["the learned potential PET-MAD, with D3's dispersion, relaxed 32 placings, and has a work of separation of 1.13 J/m² for this one", "Al₄C₃ ends, before relaxing and in one cell of its face, in Al, C at 0.3 Å, Al at 2.2 Å", "InVO₄ ends, before relaxing and in one cell of its face, in O₂, V at 0.9 Å, In₂O₂ at 2.0 Å, O₂ at 2.3 Å"], "other_endings": [], "bonding": "shortest distance across 1.88 Å (O–Al, the film's atom first); contacts within 1.17 times their covalent radii and 0.7 Å of both atoms' shortest: O–Al 5.2 per nm² at 1.88 Å", "structure": {"cell_A": [[0.0, 5.768, 0.0], [-6.661, 0.0, 0.0], [0.0, 0.0, 60.48]], "symbols": "Al C Al C Al C Al Al C Al C Al C Al Al C Al C Al C Al Al C Al C Al C Al Al C Al C Al C Al Al C Al C Al C Al Al C Al C Al C Al Al C Al C Al C Al Al C Al C Al C Al Al C Al C Al C Al Al C Al C Al C Al Al C Al C Al C Al O O V O O In In O O V O O O O V O O In In O O V O O O O V O O In In O O V O O O O V O O In In O O V O O O O V O O In In O O V O O", "substrate_atoms": 84, "positions_from_the_learned_potential_A": [[-3.33, 1.92, 7.27], [-3.33, 5.76, 7.51], [-3.33, 5.76, 9.45], [-3.33, 1.92, 10.46], [-1.66, 0.96, 11.44], [-1.67, 0.96, 13.35], [-3.33, 1.92, 13.69], [-1.67, 0.96, 15.51], [-3.33, 1.92, 15.84], [-3.33, 1.92, 17.75], [-1.67, 0.96, 18.75], [-1.67, 2.88, 19.74], [-1.67, 2.88, 21.65], [-1.67, 0.96, 21.99], [-0.0, 0.0, 23.8], [-1.67, 0.96, 24.14], [-1.66, 0.96, 26.07], [-3.33, 5.76, 27.02], [-3.33, 1.95, 28.02], [-3.33, 1.93, 29.92], [-5.0, 2.87, 30.43], [-5.0, 4.8, 7.27], [-5.0, 2.88, 7.51], [-4.99, 2.88, 9.45], [-5.0, 4.8, 10.46], [-3.33, 3.84, 11.44], [-3.33, 3.85, 13.35], [-5.0, 4.81, 13.69], [-3.33, 3.85, 15.51], [-5.0, 4.81, 15.84], [-5.0, 4.81, 17.75], [-3.33, 3.85, 18.75], [-3.33, 5.77, 19.74], [-3.33, 5.77, 21.65], [-3.33, 3.85, 21.99], [-1.67, 2.88, 23.8], [-3.33, 3.85, 24.14], [-3.33, 3.86, 26.05], [-5.0, 2.89, 27.01], [-5.0, 4.78, 28.06], [-5.0, 4.81, 30.0], [-0.0, 0.02, 30.19], [-0.0, 1.92, 7.27], [-0.0, 5.76, 7.51], [-6.66, 5.76, 9.45], [-0.0, 1.92, 10.46], [-4.99, 0.96, 11.44], [-5.0, 0.96, 13.35], [-0.0, 1.92, 13.69], [-5.0, 0.96, 15.51], [-6.66, 1.92, 15.84], [-6.66, 1.92, 17.75], [-5.0, 0.96, 18.75], [-5.0, 2.88, 19.74], [-5.0, 2.88, 21.65], [-5.0, 0.96, 21.99], [-3.33, 0.0, 23.8], [-5.0, 0.96, 24.14], [-5.0, 0.96, 26.07], [-0.0, 5.77, 27.03], [-0.0, 1.96, 28.06], [-0.0, 1.94, 29.97], [-1.67, 2.87, 30.44], [-1.67, 4.8, 7.27], [-1.67, 2.88, 7.51], [-1.66, 2.88, 9.45], [-1.67, 4.8, 10.46], [-6.66, 3.84, 11.44], [-0.0, 3.85, 13.35], [-1.67, 4.81, 13.69], [-0.0, 3.85, 15.51], [-1.67, 4.81, 15.84], [-1.67, 4.81, 17.75], [-0.0, 3.85, 18.75], [-0.0, 5.77, 19.74], [-0.0, 5.77, 21.65], [-0.0, 3.85, 21.99], [-5.0, 2.88, 23.8], [-6.66, 3.85, 24.14], [-0.0, 3.85, 26.06], [-1.66, 2.89, 27.01], [-1.66, 4.78, 28.06], [-1.67, 4.81, 30.0], [-3.33, 0.02, 30.16], [-1.36, 2.65, 53.19], [-5.34, 2.66, 53.21], [-0.01, 2.65, 52.3], [-0.01, 4.21, 51.27], [-0.0, 1.07, 51.29], [-1.63, 5.53, 50.99], [-5.04, 5.53, 50.99], [-3.33, 1.11, 50.94], [-3.33, 4.18, 50.94], [-3.33, 2.65, 50.0], [-2.0, 2.65, 49.01], [-4.67, 2.65, 49.01], [-1.39, 5.52, 48.89], [-5.27, 5.55, 48.89], [-0.0, 5.53, 47.98], [-0.02, 1.25, 47.05], [-6.65, 4.05, 47.05], [-1.67, 2.65, 46.86], [-5.0, 2.65, 46.86], [-3.32, 4.05, 46.67], [-3.35, 1.25, 46.67], [-3.34, 5.54, 45.7], [-1.98, 5.59, 44.74], [-4.68, 5.48, 44.74], [-1.35, 2.59, 44.75], [-5.32, 2.71, 44.75], [-0.01, 2.65, 43.79], [-0.02, 4.14, 42.82], [-6.65, 1.16, 42.82], [-1.67, 5.54, 42.63], [-5.0, 5.53, 42.63], [-3.32, 1.16, 42.45], [-3.35, 4.14, 42.45], [-3.34, 2.65, 41.48], [-1.98, 2.71, 40.51], [-4.68, 2.59, 40.51], [-1.35, 5.47, 40.53], [-5.32, 5.6, 40.53], [-0.01, 5.53, 39.56], [-0.02, 1.25, 38.59], [-6.65, 4.05, 38.59], [-1.67, 2.65, 38.41], [-5.0, 2.65, 38.4], [-3.32, 4.05, 38.22], [-3.35, 1.25, 38.22], [-3.33, 5.54, 37.3], [-1.94, 5.56, 36.37], [-4.72, 5.54, 36.37], [-1.35, 2.62, 36.22], [-5.32, 2.61, 36.22], [-0.0, 2.6, 35.26], [-0.0, 4.13, 34.28], [-0.0, 1.08, 34.26], [-1.67, 5.47, 34.31], [-5.0, 5.47, 34.31], [-3.33, 0.99, 33.87], [-3.34, 4.1, 34.22], [-3.34, 2.66, 33.17], [-1.92, 2.84, 32.31], [-4.75, 2.83, 32.31]], "relaxed_positions_A": [[-3.33, 1.92, 7.27], [-3.33, 5.76, 7.51], [-3.33, 5.76, 9.45], [-3.33, 1.92, 10.46], [-1.66, 0.96, 11.44], [-1.67, 0.96, 13.35], [-3.33, 1.92, 13.69], [-1.67, 0.96, 15.51], [-3.33, 1.92, 15.84], [-3.33, 1.92, 17.75], [-1.67, 0.96, 18.75], [-1.67, 2.88, 19.74], [-1.67, 2.88, 21.65], [-1.67, 0.96, 21.99], [0.0, 0.0, 23.8], [-1.67, 0.96, 24.14], [-1.66, 0.95, 26.06], [-3.33, 5.75, 27.03], [-3.33, 1.94, 28.01], [-3.33, 1.92, 29.91], [-4.98, 2.87, 30.47], [-5.0, 4.8, 7.27], [-5.0, 2.88, 7.51], [-4.99, 2.88, 9.45], [-5.0, 4.8, 10.46], [-3.33, 3.84, 11.44], [-3.33, 3.85, 13.35], [-5.0, 4.81, 13.69], [-3.33, 3.85, 15.51], [-5.0, 4.81, 15.84], [-5.0, 4.81, 17.75], [-3.33, 3.85, 18.75], [-3.33, 5.77, 19.74], [-3.33, 5.77, 21.65], [-3.33, 3.85, 21.99], [-1.67, 2.88, 23.8], [-3.33, 3.85, 24.14], [-3.33, 3.86, 26.05], [-5.0, 2.89, 27.02], [-5.0, 4.78, 28.05], [-5.0, 4.8, 30.0], [-0.0, 0.01, 30.23], [-0.0, 1.92, 7.27], [-0.0, 5.76, 7.51], [-6.66, 5.76, 9.45], [0.0, 1.92, 10.46], [-4.99, 0.96, 11.44], [-5.0, 0.96, 13.35], [0.0, 1.92, 13.69], [-5.0, 0.96, 15.51], [-6.66, 1.92, 15.84], [-6.66, 1.92, 17.75], [-5.0, 0.96, 18.75], [-5.0, 2.88, 19.74], [-5.0, 2.88, 21.65], [-5.0, 0.96, 21.99], [-3.33, 0.0, 23.8], [-5.0, 0.96, 24.14], [-5.0, 0.95, 26.06], [-0.0, 5.76, 27.05], [-0.0, 1.95, 28.06], [-0.0, 1.93, 29.99], [-1.68, 2.87, 30.47], [-1.67, 4.8, 7.27], [-1.67, 2.88, 7.51], [-1.66, 2.88, 9.45], [-1.67, 4.8, 10.46], [-6.66, 3.84, 11.44], [0.0, 3.85, 13.35], [-1.67, 4.81, 13.69], [0.0, 3.85, 15.51], [-1.67, 4.81, 15.84], [-1.67, 4.81, 17.75], [0.0, 3.85, 18.75], [0.0, 5.77, 19.74], [0.0, 5.77, 21.65], [0.0, 3.85, 21.99], [-5.0, 2.88, 23.8], [-6.66, 3.85, 24.14], [-0.0, 3.84, 26.05], [-1.66, 2.89, 27.02], [-1.66, 4.78, 28.05], [-1.66, 4.8, 30.0], [-3.33, 0.01, 30.18], [-1.35, 2.66, 53.27], [-5.34, 2.66, 53.29], [-0.01, 2.65, 52.38], [-0.0, 4.21, 51.36], [-0.0, 1.08, 51.38], [-1.63, 5.54, 51.07], [-5.04, 5.53, 51.07], [-3.33, 1.11, 51.02], [-3.33, 4.19, 51.03], [-3.33, 2.65, 50.08], [-2.0, 2.65, 49.1], [-4.67, 2.66, 49.1], [-1.39, 5.53, 48.97], [-5.27, 5.55, 48.97], [-0.0, 5.54, 48.07], [-0.02, 1.26, 47.13], [-6.65, 4.05, 47.13], [-1.67, 2.66, 46.94], [-5.0, 2.65, 46.94], [-3.32, 4.05, 46.76], [-3.35, 1.26, 46.76], [-3.33, 5.54, 45.79], [-1.98, 5.59, 44.82], [-4.68, 5.48, 44.82], [-1.35, 2.59, 44.84], [-5.32, 2.72, 44.84], [-0.0, 2.65, 43.87], [-0.02, 4.14, 42.9], [-6.65, 1.17, 42.9], [-1.67, 5.54, 42.72], [-5.0, 5.54, 42.71], [-3.32, 1.17, 42.53], [-3.35, 4.14, 42.53], [-3.33, 2.66, 41.56], [-1.98, 2.71, 40.6], [-4.68, 2.6, 40.59], [-1.35, 5.48, 40.61], [-5.32, 5.6, 40.61], [-0.0, 5.54, 39.64], [-0.02, 1.26, 38.67], [-6.65, 4.05, 38.68], [-1.67, 2.66, 38.49], [-5.0, 2.65, 38.49], [-3.32, 4.05, 38.3], [-3.35, 1.26, 38.3], [-3.33, 5.54, 37.36], [-1.94, 5.56, 36.45], [-4.73, 5.54, 36.45], [-1.36, 2.64, 36.35], [-5.3, 2.63, 36.35], [-0.0, 2.63, 35.4], [-0.0, 4.12, 34.4], [-0.0, 1.14, 34.39], [-1.66, 5.5, 34.35], [-5.0, 5.5, 34.36], [-3.33, 1.05, 33.98], [-3.33, 4.1, 34.28], [-3.33, 2.68, 33.22], [-1.94, 2.83, 32.33], [-4.73, 2.83, 32.33]], "largest_force_eV_per_A": 0.029}, "notes_on_the_results": {"warnings": ["Alone, the slab of InVO₄ has states deep in its gap, as a face that isn't fully reconstructed does. Its bare levels, the dipole and the work may therefore be far from a real surface's, and so may the line-up where the crystals hardly bond.", "The joined cell has next to no gap in r²SCAN, so the offsets depend on how the states there are filled."]}, "run_times": ["structure search with the learned potential PET-MAD and D3 (144 atoms): 267 s on 16 vCPUs (AMD EPYC).", "r²SCAN+rVV10 potentials and edges of a bulk crystal in our DFT code, 2 runs (7 to 12 atoms): 5 to 9 s each on 16 vCPUs (AMD EPYC).", "HSE06 band edges of a bulk crystal in our DFT code, 2 runs (7 to 12 atoms): 11 to 17 s each on 16 vCPUs (AMD EPYC, Intel Xeon).", "r²SCAN+rVV10 relaxation of a slab in our DFT code, 3 runs (60 to 144 atoms): 87 to 1,370 s each on 16 vCPUs (Intel Xeon).", "r²SCAN+rVV10 single point of a slab in our DFT code, 3 runs (60 to 144 atoms): 42 to 170 s each on 16 vCPUs (Intel Xeon)."]}